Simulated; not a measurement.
{"formula": "Ce4PaO10", "space_group": "I4/mmm", "property": "band gap", "method": {"name": "HSE06, without phonons or spin–orbit coupling", "program": "dft", "known_error": "In our tests HSE06 and r²SCAN disagreed on which magnets are half-metals, as on Co₂MnSi and Co₂FeSi, and we have no test of one spin's gap against measurement."}, "notes": ["HSE06 exaggerates a metal's splitting of the spins, and can make a half-metal of one that really has no such gap, or no moments.", "The calculation keeps the crystal's symmetry, so it could miss a gap that needs orbitals or charges to order, or atoms to pair.", "The remaining notes are on the crystal's structure and ground state.", "Few compounds of Pa have been made, so a missing competing phase is likelier than usual.", "r²SCAN leaves the 4f electron of trivalent Ce at the Fermi level, which can make an insulator a metal. A partly filled 4f shell has several states in r²SCAN, and a calculation can end in one that is up to 0.1 eV per atom above the lowest.", "Without a U, r²SCAN can turn an insulating oxide or halide with moments into a metal.", "r²SCAN can give a metal moments that are too large, or that the real one lacks, and can choose the wrong order."], "caution": "The crystal's structure or ground state is in some doubt; see the notes after the results.", "structure": {"cell": {"a": 3.848, "c": 27.384}, "sites": [["Ce", "4e", 0, 0, 0.2007], ["Ce", "4e", 0, 0, 0.3972], ["Pa", "2a", 0, 0, 0], ["O", "4d", 0, 0.5, 0.25], ["O", "8g", 0, 0.5, 0.0467], ["O", "8g", 0, 0.5, 0.1497]], "relaxed_in": "r²SCAN", "starting_structure": "a guess, made by putting other elements into another crystal's structure, and relaxing or resizing it with learned potentials"}, "values": {"band_gap_eV": 0.0, "gap_of_one_spin_eV": 3.55, "sizes_of_the_largest_moments_within_atomic_spheres_μB": {"Ce": 0.48}}, "ground_state": {"method": "r²SCAN", "program": "dft", "energy_above_hull_meV_per_atom": 15, "band_gap_eV": 0.0, "band_gap_with_spin_orbit_eV": 0.0, "magnetic_order": "ferromagnetic", "kind_of_order_is_decided_in_this_method": false}, "notes_on_the_results": {"notes": ["It is a half-metal in HSE06: the minority spin has a gap of 3.55 eV, with the Fermi level about 3.0 eV above the gap's lower edge.", "In r²SCAN it is a half-metal too.", "The remaining notes are on the crystal's structure and ground state.", "The crystal lies 15 meV per atom above another structure of this formula, one built by analogy in space group C2/m.", "The magnetic order is undecided, since the lowest states are too close to rank with confidence.", "The ground state's Fermi level lies about 0.2 eV above a gap of about 2.3 eV, with 1 electron between them for every 15 atoms.", "Spin–orbit coupling takes the ground state's density of states at the Fermi level from 0.60 to 0.80 per eV per atom. So large a change may come from a sharp peak, and is then unreliable."]}, "run_times": {"this_property": ["HSE06 single point with band energies, 2 runs (15 atoms, 81 k-points, bands at 12 k-points, spin-polarised): 6.8 to 9.7 min each on 16 vCPUs.", "PBEsol+U single point, 3 runs (15 atoms, 25 k-points, spin-polarised): 24 to 56 s each on 4 vCPUs (Intel Xeon), summing to 2.1 min.", "PBEsol+U search for the lowest filling of the orbitals (15 atoms, 25 k-points, spin-polarised, light settings): 2.6 min on 4 vCPUs (Intel Xeon).", "Together these used 4.7 vCPU-hours."]}}